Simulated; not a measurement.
{"reaction": "Cu(dmap)2 + CH3 → Cu(CH3N(CH3)CHCH(CH3)O)(dmap) + CH4", "what": "Abstraction in the gas: CH3 takes H from C.", "abbreviations": {"dmap": "1-dimethylamino-2-propoxide, C5H12NO"}, "about": "One reaction of two uncharged molecules in the gas. The first is a precursor for atomic layer or chemical vapour deposition, a fragment of one or the product of its earlier exchanges, and the other a co-reactant, etchant, by-product or radical that it may meet. Such reactions run where doses overlap, and are only analogues of those on a surface. The reaction was listed by rule, so the same pair may react faster in another way, and its molecules may never have been made. Each is taken as a monomer, though some, such as BH3 and many of Al's, dimerise. Formulas show which atoms are joined, and no multiple bonds.", "method": {"program": "PySCF 2.15.1, in Gaussian basis sets with density fitting. Elements beyond Kr have scalar-relativistic core potentials, and lighter ones no relativity.", "search": "The learned potential OrbMol-v2 searched each molecule's shapes, conformers and spins. It sought the path from random guesses with the bonds half made, and by drawing the free molecules together, and followed each saddle down on both sides. Isomers of one complex are taken to interconvert freely.", "structures": "The lowest few forms of each molecule and the lowest path's saddles were relaxed in ωB97X-D3(BJ), in def2-TZVP with def2-SVP on C and H. So were that path's intermediates, and the reactants' complex and the deepest one where the potential binds them by over 34 kJ/mol, in one whole spin. That functional also gave the harmonic vibrations (by finite differences), the dipoles, the Mayer bond orders and the Hirshfeld charges, whose free atoms are spherical, spin-restricted Hartree–Fock ones.", "energies": "Single points on those structures in def2-TZVPD, with no counterpoise correction. ωB97M-V is the main method, and each molecule has the spin that is lowest in it. Open shells are unrestricted, and so is a singlet saddle, pair's complex or molecule with a partly filled d shell, where ωB97X-D3(BJ) finds that lower. Those states were tested for stability only in that functional, from which the others start. The d⁰ molecules of Cr, Ru and Os were tested too, unless a doubt says otherwise, but are taken as open shells only where all four functionals prefer that by 8 kJ/mol or more, since exact exchange favours it. Other singlet molecules are restricted and untested. r²SCAN has no exact exchange, and usually puts barriers too low. Spin–orbit coupling is left out, but for the levels of free O, OH and halogen atoms, which are from separate first-order PBE0 runs in our DFT code.", "thermal_terms": "Ideal gases at 1 bar, of rigid rotors with unscaled harmonic vibrations, each in one conformer. The entropy of modes under about 100 cm⁻¹ is damped by Grimme's formula. All the methods share these terms.", "rates": "Transition-state theory from the free reactants over each saddle, with Eckart's tunnelling. That is in series with their meeting, as hard spheres 5 Å across, and with the products' parting, by detailed balance with such a meeting (or for a single product, with its falling apart at kT/h). They're forward rates, in the limit of high pressure, with any complex in a steady state. An error of 10 kJ/mol changes one eightfold at 300 °C. The shared entropies' error can be tenfold too, and isn't in the spread."}, "known_errors": ["Against measurements on small molecules, ωB97M-V missed three of our five marks. Its reaction enthalpies are off by 7 kJ/mol on average (8%) in 27 cases with no transition metal, which passed, and by 20 (24%) in 14 with one, which missed. Its 16 rates of abstraction are off threefold on average, which passed. Its 12 other rates are off twentyfold, and their changes between like cases by 106%, which missed. The worst are its only two of transition metals: Ti(NMe2)4 with NH3 is ten million times too slow, for no known reason, and Fe(CO)4 with H2, which changes spin, 20,000 times too fast. Its 20 activation energies are off by 7 kJ/mol (42%), which missed. In that order CCSD(T), which lacks that Ti case, is off by 6%, 16%, elevenfold, eightfold and 21%. Four more cases have no calculated rate. Nearly all the rates are of silanes and germanes, and none is of Mo, W, Ru, Rh or Ir, nor of an exchange between centres, a silylation, an addition to an oxo or a transfer of O.", "In 47 random cases with a rate, most of them small, a separate search from other random starts gave one over ten times higher in 1 (2%), by 300,000 times, and over ten times lower in 2.", "DFT refines only the potential's lowest saddle for a stage, unless that fails. "], "molecules": {"Cu(dmap)2": {"spin": "doublet", "reacting_bonds": ["C–H 1.10 Å, order 0.90"], "charges_e": ["Cu +0.57", "C -0.04"], "dipole_D": 0.18, "symmetry_number": 2}, "CH3": {"spin": "doublet", "dipole_D": 0.0, "symmetry_number": 6}, "Cu(CH3N(CH3)CHCH(CH3)O)(dmap)": {"spin": "singlet", "charges_e": ["Cu +0.47"], "dipole_D": 1.17, "symmetry_number": 1}, "CH4": {"spin": "singlet", "reacting_bonds": ["C–H 1.10 Å, order 1.00"], "dipole_D": 0.0, "symmetry_number": 12}}, "reaction_enthalpy_at_298_K_kJ_mol": {"ωB97M-V": -79.1, "PW6B95-D3(BJ)": -97.2, "PBE0-D3(BJ)": -88.1, "r²SCAN-D4": -112.1, "range": "33.0 kJ/mol, 35% of their mean size", "signs": "agree"}, "of_which_zero_point_kJ_mol": 4.3, "reaction_entropy_at_298_K_J_mol_K": 4.4, "ωB97M-V_reaction_free_energy_at_1_bar_kJ_mol": {"100 °C": -80.4, "200 °C": -80.0, "300 °C": -79.5, "400 °C": -78.8}, "paths": [{"whole_spin": "singlet", "tries": 104, "path": "The lowest found. A lower one may exist.", "stages": [{"saddle_between": "the reactants' complex and the products' complex, by descents on the potential, whose saddle is like this one", "imaginary_mode_cm-1": "570i", "enthalpy_over_the_free_reactants_at_298_K_kJ_mol": {"ωB97M-V": 150.9, "PW6B95-D3(BJ)": 131.0, "PBE0-D3(BJ)": 138.7, "r²SCAN-D4": 101.1, "range": "49.8 kJ/mol, 38% of their mean size", "signs": "agree"}, "of_which_zero_point_kJ_mol": 0.9, "entropy_at_298_K_J_mol_K": -146.9, "parting": ["C–H 1.72 Å, order 0.25"], "forming": ["C–H 2.25 Å, order 0.08"], "other_bonds_between_the_two": ["Cu–C 1.92 Å, order 0.95"], "charge_on_the_first_reactants_atoms_e": 0.15, "structure_Å": "Cu 0.00 0.00 0.00; C 0.96 -0.99 -3.84; H 1.92 -1.29 -4.28; H 0.60 -0.09 -4.36; H 0.23 -1.79 -4.01; C 1.09 -0.72 -2.34; H 1.48 -1.64 -1.85; O -0.16 -0.38 -1.82; C 2.08 0.42 -2.08; H 1.67 1.33 -2.55; H 3.06 0.21 -2.56; N 2.25 0.68 -0.65; C 3.21 -0.23 -0.04; H 3.25 -0.06 1.04; H 2.89 -1.27 -0.20; H 4.23 -0.08 -0.46; C 2.61 2.06 -0.38; H 1.84 2.74 -0.79; H 2.66 2.23 0.71; H 3.59 2.34 -0.81; C 1.20 -1.54 2.92; H 1.41 -0.46 2.85; H 2.14 -2.08 2.74; H 0.85 -1.77 3.94; C 0.18 -1.94 1.85; H -0.08 -3.01 2.02; O 0.63 -1.73 0.56; C -1.11 -1.15 2.04; H -0.44 0.31 1.42; H -1.27 -0.56 2.95; N -2.21 -1.48 1.39; C -2.18 -2.31 0.18; H -1.47 -3.13 0.30; H -3.19 -2.70 0.01; H -1.84 -1.71 -0.69; C -3.39 -0.64 1.52; H -4.30 -1.26 1.47; H -3.37 -0.12 2.49; H -3.42 0.11 0.71; C -0.85 1.69 -0.31; H -0.38 2.04 -1.24; H -1.91 1.49 -0.50; H -0.73 2.40 0.51"}], "lowest_complexes_found": [{"what": "the reactants' complex", "enthalpy_over_the_free_reactants_at_298_K_kJ_mol": {"signs": "agree"}, "entropy_at_298_K_J_mol_K": -158.3, "parting": ["C–H 1.10 Å, order 0.90"], "forming": ["C–H 2.59 Å, order 0.00"], "other_bonds_between_the_two": ["Cu–C 1.91 Å, order 0.99"], "charge_on_the_first_reactants_atoms_e": 0.08}]}], "rates": {"°C": [100, 200, 300, 400], "log10_rate_constant_cm3_per_molecule_and_s": {"ωB97M-V": [-35.2, -30.6, -27.6, -25.5], "PW6B95-D3(BJ)": [-32.4, -28.4, -25.8, -24.0], "PBE0-D3(BJ)": [-33.5, -29.3, -26.5, -24.6], "r²SCAN-D4": [-28.2, -25.1, -23.1, -21.7], "range": [7.0, 5.5, 4.5, 3.8]}, "ωB97M-V_log10_chance_per_collision": [-26.0, -21.5, -18.5, -16.4], "ωB97M-V_limited_at_300_°C_by": "a saddle", "ωB97M-V_tunnelling_factor_at_the_highest_saddle": [1.2, 1.1, 1.1, 1.1]}, "run_times": ["search over shapes, conformers and spins, with the learned potential OrbMol-v2, 2 runs (38 to 39 atoms): 197 to 213 s each on 16 vCPUs (AMD EPYC, Intel Xeon).", "ωB97X-D3(BJ) relaxations and vibrations, and single points in four functionals, in PySCF (39 atoms): 6,426 s on 32 vCPUs (AMD EPYC).", "search over shapes, conformers and spins, with the learned potential OrbMol-v2, 2 runs (4 to 5 atoms): 9 to 13 s each on 4 vCPUs (AMD EPYC, Intel Xeon).", "ωB97X-D3(BJ) relaxations and vibrations, and single points in four functionals, in PySCF, 2 runs (4 to 5 atoms): 15 to 17 s each on 4 vCPUs (AMD EPYC).", "ωB97X-D3(BJ) relaxations and vibrations, and single points in four functionals, in PySCF (38 atoms): 14,505 s on 16 vCPUs (AMD EPYC).", "search for a reaction's path, with the learned potential OrbMol-v2 (43 atoms): 5,167 s on 16 vCPUs (AMD EPYC).", "ωB97X-D3(BJ) saddle search and vibrations, and single points in four functionals, in PySCF (43 atoms): 9,329 s on 32 vCPUs (AMD EPYC).", "ωB97X-D3(BJ) relaxation of a complex, its vibrations, and single points in four functionals, in PySCF (43 atoms): 9,245 s on 32 vCPUs (AMD EPYC)."]}